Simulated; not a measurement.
{"property": "segregation of a dopant, solute or vacancy to a planar fault", "host": "GaN", "host_structure": "wurtzite", "fault": "extrinsic stacking fault on (0 0 0 1)", "guest": "P on a site of N, neutral", "series": ["Guests on sites of N at the extrinsic stacking fault on (0 0 0 1) in wurtzite GaN"], "definition": "A segregation energy is that of the cell with the guest at a site, less that with it at the reference, 13.9 Å from the fault's middle. A negative one means that the fault binds the guest. The record is for this charge alone, which needn't be the stable one.", "method": "r²SCAN, with plane waves and PAW, in a fixed periodic cell of 264 sites, in which the faults lie 29 Å apart and the guest 11.0 Å from its images. The learned potential PET-MAD, which knows no charge, relaxed 24 starts, with the guest or its neighbours pushed off each site. r²SCAN relaxed every atom, from each ideal site, shaken and without symmetry. The plane waves faded out smoothly about a cutoff of 510 eV, with Gaussian smearing of 0.01 eV, and energies are taken to zero width. The k-mesh was 2×2×1, shifted off Γ. The DFT code's search for lower electronic states ran on each final structure, and included magnetic ones. HSE06 and PBEsol repeated the main sites as single points on r²SCAN's structures, at 480 and 480 eV. The structures were scaled by 1.000 for PBEsol, which brings the pure host to that functional's own volume. There is no spin–orbit coupling, and no vibration or temperature. Neighbours are listed out to 2.37 Å, or to 1.22 times the nearest one's distance if that is more.", "known_errors": "No segregation energy has been checked against a measurement. Wider or longer cells moved ten guests' energies by 0.003 eV (3%) on average, and at most by 0.019. A search with about three times the starts, and harder shakes, changed one of 32 cases drawn at random by over 0.01 eV: an interstitial H, by 0.08. None of those guests had a lone pair.", "segregation_energy_on_the_site_nearest_the_fault's_middle_eV": {"r2SCAN": -0.086, "HSE06": -0.101, "PBEsol": -0.066}, "agreement": "The methods agree on the sign. They span 0.035, or 42% of their mean size.", "lowest_site_near_the_fault": {"height_ang": -1.62, "segregation_energy_eV": {"r2SCAN": -0.094, "HSE06": -0.11, "PBEsol": -0.074}}, "sites": [{"height_ang": 0.98, "segregation_energy_eV": {"r2SCAN": -0.086, "HSE06": -0.101, "PBEsol": -0.066}, "r2SCAN": {"without_the_guest": {"stacking": "cubic", "neighbours_ang": "3 Ga at 1.947, 1 Ga at 1.953", "bader_charge_e": -1.66}, "neighbours_ang": "3 Ga at 2.198, 1 Ga at 2.207", "move_off_the_site_ang": 0.01, "bader_charge_e": -1.09, "gap_on_a_mesh_that_misses_the_band_edges_eV": 2.84}}, {"height_ang": -1.62, "segregation_energy_eV": {"r2SCAN": -0.094, "HSE06": -0.11, "PBEsol": -0.074}, "r2SCAN": {"without_the_guest": {"stacking": "cubic", "neighbours_ang": "3 Ga at 1.947, 1 Ga at 1.954", "bader_charge_e": -1.66}, "neighbours_ang": "3 Ga at 2.199, 1 Ga at 2.211", "move_off_the_site_ang": 0.01, "bader_charge_e": -1.09, "gap_on_a_mesh_that_misses_the_band_edges_eV": 2.77}}, {"height_ang": 3.57, "segregation_energy_eV": {"r2SCAN": -0.051}, "r2SCAN": {"without_the_guest": {"stacking": "cubic", "neighbours_ang": "3 Ga at 1.948, 1 Ga at 1.953", "bader_charge_e": -1.66}, "neighbours_ang": "4 Ga at 2.201", "move_off_the_site_ang": 0.02, "bader_charge_e": -1.1, "gap_on_a_mesh_that_misses_the_band_edges_eV": 2.88}}, {"height_ang": -4.21, "segregation_energy_eV": {"r2SCAN": -0.041}, "r2SCAN": {"without_the_guest": {"stacking": "hexagonal", "neighbours_ang": "3 Ga at 1.946, 1 Ga at 1.952", "bader_charge_e": -1.66}, "neighbours_ang": "3 Ga at 2.198, 1 Ga at 2.215", "move_off_the_site_ang": 0.0, "bader_charge_e": -1.1, "gap_on_a_mesh_that_misses_the_band_edges_eV": 2.71}}, {"height_ang": -11.99, "segregation_energy_eV": {"r2SCAN": 0.0}, "r2SCAN": {"without_the_guest": {"stacking": "hexagonal", "neighbours_ang": "4 Ga at 1.948", "bader_charge_e": -1.67}, "neighbours_ang": "3 Ga at 2.200, 1 Ga at 2.211", "move_off_the_site_ang": 0.02, "bader_charge_e": -1.11, "gap_on_a_mesh_that_misses_the_band_edges_eV": 2.76}}, {"height_ang": 13.94, "role": "the reference", "stands_at_eV": 0.0, "r2SCAN": {"without_the_guest": {"stacking": "hexagonal", "neighbours_ang": "4 Ga at 1.948", "bader_charge_e": -1.67}, "neighbours_ang": "3 Ga at 2.200, 1 Ga at 2.211", "move_off_the_site_ang": 0.02, "bader_charge_e": -1.11, "gap_on_a_mesh_that_misses_the_band_edges_eV": 2.79}}], "change_in_the_fault's_energy_for_each_percent_of_those_sites_mJ_per_m2": {"about": "It's an estimate for dilute guests spread at random, with no segregation. One part sums the energies on the 4 atomic planes of N nearest the fault, and is uncertain by about 0.4, from the reference alone. The other is from the fault's own stress, as each per cent changes the lattice by +0.211%, taken as alike along all axes.", "r2SCAN": -3.8, "its_parts": {"from_the_sites": -5.0, "from_the_lattice": 1.2}}, "relaxation_volume_at_the_reference_from_the_cell's_pressure_r2SCAN_ang3": 14.4, "clean_fault_r2SCAN": {"energy_mJ_per_m2": 78.7, "expansion_along_the_normal_ang": 0.013, "volume_for_each_site_ang3": 11.38}, "perfect_crystal_r2SCAN": {"space_group": "P6_3mc (186)", "unstrained_cell_to_which_the_indices_refer": {"a_ang": 3.184, "b_ang": 3.184, "c_ang": 5.184, "alpha": 90.0, "beta": 90.0, "gamma": 120.0}, "bulk_modulus_at_fixed_shape_and_sites_GPa": 197, "unstrained_gap_eV": 2.37}, "structures_r2SCAN": {"about": "The atoms are those nearest the guest, in Å from it, with z along the fault's normal.", "cell_ang": [[9.551, -5.514, 0.0], [0.0, 11.029, 0.0], [0.0, 0.0, 28.526]], "at_a_height_of_0.98_ang": ["P 0.000 0.000 0.000", "Ga 1.794 1.036 0.737", "Ga 0.000 -2.071 0.737", "Ga -1.794 1.035 0.737", "Ga 0.000 0.000 -2.207", "N 1.635 2.821 0.007", "N 3.260 0.005 0.007", "N -1.626 -2.826 0.007", "N 1.625 -2.826 0.007", "N -3.260 0.005 0.007", "N -1.635 2.821 0.007", "N -1.631 -0.942 -2.667", "N 0.000 1.884 -2.667", "N 1.631 -0.942 -2.667", "N 1.635 0.944 2.674", "N 0.000 -1.889 2.674", "N -1.636 0.944 2.674"], "at_the_reference": ["P 0.000 0.000 0.000", "Ga -1.791 1.034 0.751", "Ga 0.000 -2.068 0.751", "Ga 1.791 1.034 0.751", "Ga -0.001 0.000 -2.211", "Ga 0.000 0.000 3.231", "N 1.639 2.817 0.019", "N 3.259 0.010 0.019", "N -1.621 -2.828 0.019", "N 1.620 -2.828 0.019", "N -3.259 0.010 0.019", "N -1.639 2.817 0.019", "N 1.632 0.942 -2.661", "N -1.633 0.942 -2.661", "N -0.001 -1.885 -2.661", "N -1.633 0.943 2.683", "N 0.000 -1.885 2.683", "N 1.633 0.943 2.683"]}, "run_times": ["r²SCAN relaxation of the perfect crystal, in the DFT code (4 atoms): 12 s on 8 vCPUs (AMD EPYC).", "r²SCAN relaxation of a fault, with single points of it and of the perfect crystal, in the DFT code (22 atoms): 70 s on 16 vCPUs (AMD EPYC).", "a search of a guest's sites and forms on the learned potential PET-MAD (264 atoms): 248 s on 16 vCPUs (AMD EPYC).", "r²SCAN runs of the wide cell without a guest, in the DFT code, 2 runs (264 atoms): 64 to 280 s each on 16 vCPUs (AMD EPYC, Intel Xeon).", "r²SCAN relaxation and single point of a guest at one site, in the DFT code, 6 runs (264 atoms): 468 to 2,765 s each on 16 vCPUs (AMD EPYC, Intel Xeon).", "HSE06 single points on r²SCAN's structures, in the DFT code (264 atoms): 4,351 s on 32 vCPUs (Intel Xeon).", "PBEsol search for the perfect crystal's volume, in the DFT code (4 atoms): 4 s on 8 vCPUs (AMD EPYC).", "PBEsol single points on r²SCAN's structures, in the DFT code, 3 runs (264 atoms): 241 to 364 s each on 16 vCPUs (Intel Xeon)."]}